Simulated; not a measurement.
{"formula": "CoTa2S5", "space_group": "Cmcm", "property": "magnetocrystalline anisotropy and orbital moments", "method": {"name": "r²SCAN with spin–orbit coupling, in the projected form, by second variation, summed by tetrahedra", "program": "dft", "known_error": "On 20 ferromagnetic metals in our tests, given their measured structures and orders, it had the measured easy direction for 16 and the anisotropy constant within a factor of two for 10, but another order can reverse its sign. r²SCAN has no unique form for spins that can tilt. On 60 random magnets with small cells, in the DFT code but with smearing, older PAW data and coarser k-meshes, the spin–orbit part in its multicollinear form, which we trust less, differed from the projected form's by a median of 21%, and had the other sign for 6. In the projected form, second variation came within 10% of self-consistent runs for 56 of the 58 of those that had both."}, "notes": ["With so heavy an element, second variation can be a third off a self-consistent result.", "The anisotropy is for 0 K, and includes the dipolar energy. We haven't tested the orbital moments against measurements.", "An element's sites are numbered as they come in the structure.", "The remaining notes are on the crystal's structure and ground state.", "r²SCAN+rVV10 can give a metal moments that are too large, or that the real one lacks, and can choose the wrong order."], "caution": "The crystal's structure or ground state is in some doubt; see the notes after the results.", "values": {"anisotropy_constant_MJ_per_m3": 0.34, "anisotropy_energy_meV_per_magnetic_atom": 0.33, "easy_axis": "a", "hard_axis": "c", "direction_is_clear_of_the_k_point_error": true, "orbital_moments_μB": {"spins along a": {"Co": 0.076, "Ta": -0.021, "S1": -0.004}, "spins along b": {"Co": 0.08, "Ta": -0.018, "S1": -0.003}}}, "structure": {"cell": {"a": 3.359, "b": 12.354, "c": 15.127}, "sites": [["Co", "4c", 0, 0.1943, 0.25], ["Ta", "8f", 0, 0.2797, 0.6078], ["S", "4c", 0, 0.8171, 0.25], ["S", "8f", 0, 0.0825, 0.1354], ["S", "8f", 0, 0.3505, 0.05]], "relaxed_in": "r²SCAN+rVV10", "starting_structure": "a guess, made by putting other elements into another crystal's structure, and relaxing or resizing it with learned potentials"}, "ground_state": {"method": "r²SCAN+rVV10", "program": "dft", "energy_above_hull_meV_per_atom": 38, "magnetic_order": "antiferromagnetic"}, "notes_on_the_results": {"notes": ["In the calculated order, spins are parallel out to 6.72 Å, and opposed in all of the Co–Co pairs at 7.87 Å and in none at 7.97 Å. The real crystal's pattern can be another.", "Spin–orbit coupling is added to the collinear state by second variation. In r²SCAN the spin moments within atomic spheres are Co ±1.38, Ta ±0.11, S1 ±0.05 μB.", "The easiest direction is a. Spins along b cost 0.331 meV per magnetic atom more, and along c, the hardest, 0.689. The barrier between the first two is K = 0.338 MJ/m³, to within about 0.046 from the k-points and how they are summed.", "In meV per magnetic atom, the energy along b less that along a is made of +0.373 from spin–orbit coupling in second variation with smearing, −0.047 from removing the smearing and +0.004 from the dipolar fields between the atoms (without a sample's shape). Half the change in each element's spin–orbit energy is Co +0.208, Ta +0.160, S −0.013. That splits what two elements cause together equally between them, and would add up to the first part if second order were exact.", "Orbital moments are means over a site's atoms, projected on orthogonalised (Löwdin) atomic orbitals, in second variation, and positive where parallel to the atom's spin.", "The dipolar part is summed over the spin density of the run without spin–orbit coupling. It leaves out each atom's field on itself, taking an atom to be all the points that lie nearest to it. With touching spheres as the atoms, it would be +0.005 meV per magnetic atom, in place of +0.004.", "In its projected form, r²SCAN sees the spin density only along the direction that is being tested, so a tilt of the spins away from that direction has no exchange field.", "The finest k-mesh has 1,280 points. The directions' energies are summed on it by tetrahedra, which have no smearing but converge more slowly with the k-mesh. The density, the spin and orbital moments and the elements' shares have a Gaussian smearing of 0.1 eV. The PAW data and the cutoff, of 561 eV, are the defaults of the DFT code.", "The remaining notes are on the crystal's structure and ground state.", "The ground state's bands, in r²SCAN+rVV10, touch or overlap only slightly, and that functional can close a real gap."]}, "run_times": {"this_property": ["r²SCAN single point (16 atoms, 160 k-points, spin-polarised): 68 s on 8 vCPUs (Intel Xeon).", "NumPy and SciPy, dipolar sum over the spin density: 7 s on 8 vCPUs (Intel Xeon).", "r²SCAN single point with force-theorem magnetic anisotropy, continued from the converged state (16 atoms, 160 k-points, 1,280-point k-mesh for the non-self-consistent bands, spin-polarised): 9.2 min on 8 vCPUs (Intel Xeon).", "Together these used 84 vCPU-minutes."]}}